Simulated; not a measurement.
{"formula": "Ti10Si7", "space_group": "P-31m", "property": "magnetic ground state among collinear orders", "method": {"name": "r²SCAN", "program": "dft", "known_error": "On metals with no moment on V to Ni or in an f shell in our tests, it told rightly whether a magnet has a net moment or is an antiferromagnet in 4 of 7, gave moments to 7 of 18 that have no magnetic order, and made weak magnets' moments several times too large. Its competing phases and elements may have used one too. Put on one zero, their energies agreed within 0.13 meV per atom in nine of ten, but about one magnetic run in fifty ended in another state."}, "notes": ["The moments are spins alone, and a site's is that within a sphere whose radius is about 0.4 of its atom's shortest bond.", "A label such as Ti2 counts that element's sites, in the structure's order."], "caution": "Some of these results are doubtful; see the notes after them.", "structure": {"cell": {"a": 7.553, "c": 5.218}, "sites": [["Ti", "2c", "1/3", "2/3", 0], ["Ti", "2d", "1/3", "2/3", 0.5], ["Ti", "6k", 0.2656, 0, 0.2624], ["Si", "1a", 0, 0, 0], ["Si", "6k", 0.3902, 0, 0.7559]], "relaxed_in": "r²SCAN", "starting_structure": "a guess, made by putting other elements into a known structure and scaling its cell"}, "values": {"magnetic_order": "antiferromagnetic", "kind_of_order_is_decided_in_this_method": true, "net_moment_μB_per_formula_unit": 0.0, "site_moments_μB": {"Ti2": [0.28, -0.28]}, "list_of_orders": [{"order": "the ground state's order (spins opposed in none of the Ti2–Ti2 pairs at 4.36 Å and all at 5.22 Å)", "energy_meV_per_magnetic_atom": -9.7}, {"order": "no moments", "energy_meV_per_magnetic_atom": 0}]}, "ground_state": {"method": "r²SCAN", "program": "dft", "energy_above_hull_meV_per_atom": 34}, "notes_on_the_results": {"notes": ["By their coarse meshes of k-points, the list's energies can be several meV off.", "Spins are parallel out to 4.36 Å, and opposed in all of the Ti2–Ti2 pairs at 5.22 Å and in all at 6.80 Å. The spins form alternating (001) layers, 5.2 Å apart. Only some starts reach its moments, and DFT often gives such a metal moments that the real one lacks, so this one's may not be real.", "This is the lowest state found from nine collinear starts. The list's distances and energies, per magnetic atom, are from rougher runs with fewer k-points, on the structure relaxed from parallel spins. With the full k-points, and relaxed only where that promised a gain, this state lies 6.0 meV per magnetic atom below the state without moments. Relaxing this order promised next to no gain, so its structure is the one to which the parallel start relaxed. The atoms that count as magnetic here are 1/5 of the Ti."]}}